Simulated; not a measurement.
{"formula": "Na3GdCl6", "space_group": "R3", "property": "Bader charges", "method": {"name": "r²SCAN+rVV10, with Bader's analysis of the density", "program": "our DFT code", "known_error": "In our tests on over 100 crystals, our DFT code's and VASP's mean charges of an element differed by 0.01 e in the median, and by about 0.3 e at most, in perchlorates, where our DFT code's match a calculation with all the electrons."}, "notes": ["A Bader charge is not an oxidation state: in a salt it's usually smaller, and in an alloy it also counts how the atoms share the space.", "Our own script averages the atoms' charges, and gives any maximum of the density on a bond between two like atoms of a non-metal or metalloid to those atoms.", "The remaining notes are on the crystal's structure and ground state.", "The gap of a halide in r²SCAN+rVV10 is typically 25 to 35% too narrow, by our tests.", "r²SCAN+rVV10 can choose the wrong magnetic order, or give one to a crystal that really has none."], "caution": "The crystal's structure or ground state is in some doubt; see the notes after the results.", "values": {"mean_charges_e": {"Na": 0.89, "Gd": 2.11, "Cl": -0.79}, "mean_basin_volumes_Å3": {"Na": 9.2, "Gd": 16.2, "Cl": 35.0}}, "structure": {"cell": {"a": 6.912, "c": 18.623}, "sites": [["Na", "3a", 0, 0, 0], ["Na", "3a", 0, 0, 0.199], ["Na", "3a", 0, 0, 0.4947], ["Gd", "3a", 0, 0, 0.6926], ["Cl", "9b", 0.0314, 0.3454, 0.7657], ["Cl", "9b", 0.0336, 0.6683, 0.2676]], "relaxed_in": "r²SCAN+rVV10", "starting_structure": "a guess, made by putting other elements into another crystal's structure, and relaxing or resizing it with learned potentials"}, "ground_state": {"method": "r²SCAN+rVV10", "program": "our DFT code", "energy_above_hull_meV_per_atom": 15, "magnetic_order": "ferromagnetic", "kind_of_order_is_decided_in_this_method": false}, "notes_on_the_results": {"notes": ["The remaining notes are on the crystal's structure and ground state.", "The magnetic order is undecided, since the lowest states are too close to rank with confidence."]}, "run_times": {"this_property": ["Our DFT code, r²SCAN+rVV10 single point with Bader charges (10 atoms, 200 k-points, spin-polarised): 23 s on 16 vCPUs (AMD EPYC)."]}}